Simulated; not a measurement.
{"formula": "SrIn2As2O7", "space_group": "R32", "property": "Bader charges", "method": {"name": "r²SCAN, with Bader's analysis of the density", "program": "our DFT code", "known_error": "In our tests on over 100 crystals, our DFT code's and VASP's mean charges of an element differed by 0.01 e in the median, and by about 0.3 e at most, in perchlorates, where our DFT code's match a calculation with all the electrons."}, "notes": ["A Bader charge is not an oxidation state: in a salt it's usually smaller, and in an alloy it also counts how the atoms share the space.", "Our own script averages the atoms' charges, and gives any maximum of the density on a bond between two like atoms of a non-metal or metalloid to those atoms.", "The remaining notes are on the crystal's structure and ground state.", "The gap in r²SCAN is typically 20 to 30% too narrow, by our tests."], "values": {"mean_charges_e": {"Sr": 1.71, "In": 1.9, "As": 1.74, "O": -1.28}, "mean_basin_volumes_Å3": {"Sr": 18.7, "In": 15.3, "As": 21.3, "O": 18.1}}, "structure": {"cell": {"a": 5.479, "c": 26.031}, "sites": [["Sr", "3a", 0, 0, 0], ["In", "6c", 0, 0, 0.4248], ["As", "6c", 0, 0, 0.2395], ["O", "3b", 0, 0, 0.5], ["O", "18f", 0.0412, 0.3936, 0.94]], "relaxed_in": "r²SCAN", "starting_structure": "a guess, made by putting other elements into a known structure and scaling its cell"}, "ground_state": {"method": "r²SCAN", "program": "our DFT code", "energy_above_hull_meV_per_atom": 146, "magnetic_order": "none"}, "notes_on_the_results": {"notes": ["The basins leave out 3% of the cell, where the density is under 0.001 electrons per bohr³."]}, "run_times": {"this_property": ["Our DFT code, r²SCAN single point with Bader charges (12 atoms, 196 k-points): 29 s on 4 vCPUs (AMD EPYC)."]}}